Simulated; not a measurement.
{"property": "local vibrational modes of a defect", "host": "zinc-blende GaAs", "formula": "GaAs", "defect": "N on a site of As paired with a vacancy of Ga", "symbol": "N_As–v_Ga", "charge": "-2", "method": "Plane-wave PAW DFT in VASP 6.6.1, in the meta-GGA r²SCAN, was to relax the defect in a supercell, of 64 sites with a 2×2×2 k-mesh, and find its modes by finite displacements. The form and spin that it starts from were the lowest at this charge in HSE06, in a search of many sites, shapes and spins in our DFT code, on an earlier build, in which this charge is stable for some Fermi levels. That leaves out states whose carrier spreads into the host's bands. Such a search misses a lower form in about 4% of cases.", "no_result_in_r²SCAN_in_that_cell": "Its highest filled level and its lowest empty one nearly coincide. So it has no wavenumbers here, which doesn't show that the real defect lacks local modes.", "run_times": ["r²SCAN relaxation, force constants and local modes, in VASP, with no result: 1,440 s on 32 vCPUs (AMD EPYC)."]}